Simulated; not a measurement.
{"formula": "MnCo3Ga2", "space_group": "P-3m1", "property": "plasma frequency and Fermi velocity", "method": {"name": "r²SCAN", "program": "The DFT code and BoltzTraP2 26.3.1", "known_error": "In our tests on 28 metals, its plasma frequencies missed the measured ones by 13% in the median and were mostly too high, most of all in the magnets Fe and FeSn, at 1.7 and 2.6 times the measured."}, "notes": ["BoltzTraP2 interpolated the bands from 231 irreducible k-points. The sums over the Fermi surface are at 300 K, without spin–orbit coupling. The plasma frequency is Drude's, unscreened. All electrons are taken to have one mean free path λ, which isn't calculated. Correlations that make electrons heavier are left out.", "These are the figures of the magnetic order that is given, and can change much with that order.", "The remaining notes are on the crystal's structure and ground state.", "r²SCAN can give a metal moments that are too large, or that the real one lacks, and can choose the wrong order."], "values": {"plasma_frequency_eV": 2.87, "rms_fermi_velocity_1e5_m_per_s": 2.42, "resistivity_times_mean_free_path_1e-16_ohm_m2": 17.0, "lowest_plasma_frequency_eV": 0.57, "highest_plasma_frequency_eV": 3.49, "resistivity_times_mean_free_path_along_best_axis_1e-16_ohm_m2": 11.5, "resistivity_times_mean_free_path_along_worst_axis_1e-16_ohm_m2": 421}, "structure": {"cell": {"a": 4.032, "c": 9.896}, "sites": [["Mn", "2d", "1/3", "2/3", 0.1651], ["Co", "2c", 0, 0, 0.2544], ["Co", "2d", "1/3", "2/3", 0.4201], ["Co", "2d", "1/3", "2/3", 0.9176], ["Ga", "1a", 0, 0, 0], ["Ga", "1b", 0, 0, 0.5], ["Ga", "2d", "1/3", "2/3", 0.6754]], "relaxed_in": "r²SCAN", "starting_structure": "a guess, made by putting other elements into another crystal's structure, and relaxing or resizing it with learned potentials"}, "ground_state": {"method": "r²SCAN", "program": "dft", "energy_above_hull_meV_per_atom": 0, "magnetic_order": "antiferromagnetic"}, "notes_on_the_results": {"notes": ["The plasma frequency is 3.49 eV in the ab plane and 0.57 along c, with a root mean square of 2.87. On their own k-mesh, these sums have 0.62 states per eV and atom at the Fermi level.", "The resistivity times λ is 11.5 × 10⁻¹⁶ Ω m² in the ab plane and 421 along c, with a harmonic mean of 17.0."]}, "run_times": {"this_property": ["r²SCAN single point with band energies, 7 runs (24 atoms, 288 k-points, spin-polarised): from 32 s (bands at 38 k-points) to 86 s (bands at 231 k-points) on 16 vCPUs (AMD EPYC), summing to 7.6 min.", "BoltzTraP2, band interpolation and Boltzmann transport, 3 runs (24 atoms, 28 bands): from 6 s (38 irreducible k-points) to 7 s (231 irreducible k-points) on 4 vCPUs (Intel Xeon), summing to 20 s.", "Together these used 2.0 vCPU-hours."]}}